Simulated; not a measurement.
{"material": "P-4m2 InGaSb₂(100) [zincblende (110)] on R3m BaTiO₃(11-20)", "family": "junctions of semiconductors and insulators", "design": {"substrate": "BaTiO3 R3m", "film": "InGaSb2", "fit": 1}, "method": "One abrupt interface between two stoichiometric slabs in vacuum, at 0 K, with the film strained to the substrate. Indices are on the axes of each space group's standard setting. Each crystal was relaxed beforehand in r²SCAN+rVV10 in VASP. The learned potential PET-MAD ranked its faces and endings, and with D3 chose the arrangement, and but for magnetic metals and some other magnets set the film's thinning and inner displacements and each slab's far face, which DFT holds as they are. r²SCAN+rVV10 in our DFT code (PAW, 480 eV, dipole correction) relaxed up to 6 Å on each side of the interface, and the same atoms of each slab alone, for up to three pairs of endings. The values are those of the pair with the highest work of separation less the cost of its two cuts, which is the potential's less what the bare slabs gain in DFT. Band edges are those of the unstrained bulk crystals in HSE06, plus any spin–orbit shift from r²SCAN in VASP, lined up by the atoms' potentials in each slab's middle, and followed to the interface along any field there.", "check_against_measurements": {"summary": "The valence offsets were compared with published measurements on 103 pairs, whatever face was measured, and the conduction offsets on 40, many of them derived from measured gaps. They were 0.91 and 0.93 eV off (root mean square). Half of the valence offsets were within 0.38 eV, but 19 missed by over 1 eV, and the worst by 3.9 eV. Sorted afterwards, those with a face that is said to be made neutral by a partly filled plane, or with a warning of a field, did no better than predicting no change, and those with a gap of over 6 eV were about 1.2 eV off. The work and the dipole are unchecked. About a fifth of the library was added after this comparison: most of its magnets, ordered alloys and semimetals, every crystal of over 24 atoms, and those with Pr, Nd or a noble gas.", "properties": {"valence offset": {"bar": "missed, with a mean error in a change of 0.92 eV, against a bar of 0.35 and 1.76 for predicting no change", "least_change_taken_as_resolved": "0.95 eV"}, "conduction offset": {"bar": "missed, with a mean error in a change of 0.70 eV, against a bar of 0.35 and 1.42 for predicting no change", "least_change_taken_as_resolved": "0.95 eV"}}}, "warnings": ["Under this face, InGaSb₂'s ordered cell has planes with unlike shares of In and Ga, where a random alloy's are alike. So its bare levels and the values belong to this ordering and ending, and needn't be the alloy's.", "InGaSb₂ is a small ordered cell, which stands for a crystal whose mixed atoms are usually disordered. Its gap and band edges may differ from a random one's by a few tenths of an eV.", "Nothing tests how far the two crystals would react in time, or whether this interface could be grown. Other faces, endings or oxygen contents can give very different values."], "caution": "Some of these results are doubtful; see the notes after them.", "substrate": {"formula": "BaTiO3", "space_group": "R3m", "lattice_lengths_A": [5.654, 5.654, 6.944], "face": "(11-20)", "cells_in_the_ending": 1, "outer_planes_before_relaxing": "O, BaTiO at 1.4 Å, O₂ at 2.8 Å (the cut goes through a plane of O₂, and leaves it partly filled, with O)", "on_the_relaxed_bare_face": "each element's outermost atom lies at a depth of 0.0 Å for O, 1.0 Å for Ba and 1.2 Å for Ti", "hse06_gap_eV": 3.67, "r2scan_rvv10_gap_without_spin_orbit_coupling_eV": 2.6, "spin_orbit_coupling_included": true, "bare_ionisation_energy_eV": 7.02, "bare_electron_affinity_eV": 3.35}, "film": {"formula": "InGaSb2", "space_group": "P-4m2", "lattice_lengths_A": [4.445, 4.445, 6.388], "face": "(100)", "cells_in_the_ending": 1, "outer_planes_before_relaxing": "GaSb, InSb at 2.2 Å", "on_the_relaxed_bare_face": "each element's outermost atom lies at a depth of 0.0 Å for Sb, 0.8 Å for Ga and 2.3 Å for In", "note": "The lattice lengths are the unstrained crystal's, and the bare levels the strained film's.", "hse06_gap_eV": 0.11, "r2scan_rvv10_gap_without_spin_orbit_coupling_eV": 0.06, "spin_orbit_coupling_included": true, "bare_ionisation_energy_eV": 4.66, "bare_electron_affinity_eV": 4.54}, "fit": "3 cells of InGaSb₂(100) on 4 of BaTiO₃(11-20), with [01-1] along [1-10-1], in 90.7 Å² and 200 atoms; the film is strained by +3.9% and +2.5% in the plane and −1.7% along its normal", "values": {"valence_offset_eV": 3.05, "conduction_offset_eV": -0.51, "work_of_separation_J_per_m2": 0.6, "shortest_distance_across_A": 1.87, "interface_dipole_eV": 0.69, "alignment": "straddling (type I), with the lower conduction edge in InGaSb₂ and the higher valence edge in InGaSb₂"}, "standard_errors": {}, "definitions": {"valence_offset_eV": "The film's valence edge less the substrate's.", "conduction_offset_eV": "The film's conduction edge less the substrate's.", "work_of_separation_J_per_m2": "The energy to part the interface into two relaxed slabs, with the film still strained.", "shortest_distance_across_A": "The shortest distance between an atom of the substrate and one of the film.", "interface_dipole_eV": "How far joining raises the film's levels against the substrate's, from where a common vacuum level puts them."}, "search": ["the learned potential PET-MAD, with D3's dispersion, relaxed 32 placings of 2 pairs of endings, and has a work of separation of 0.77 J/m² for this one", "BaTiO₃ ends, before relaxing and in one cell of its face, in O, BaTiO at 1.4 Å, O₂ at 2.8 Å (the cut goes through a plane of O₂, and leaves it partly filled, with O)", "InGaSb₂ ends, before relaxing and in one cell of its face, in GaSb, InSb at 2.2 Å", "InGaSb₂'s indices are on its ordered cell's axes, and its (100) is the (110) face of its parent zincblende"], "other_endings": ["in the same DFT with InGaSb₂ ending in InSb, GaSb at 2.2 Å, which ranks 0.12 J/m² behind: valence offset +3.07 eV, conduction offset −0.49 eV, dipole +0.59 eV and work of separation 0.49 J/m², with a bare ionisation energy of 4.54 eV for InGaSb₂ and Sb–O nearest across (its joined cell's furthest atom, of O, moved 2.61 Å; less sure, for a field in a slab, next to no gap in the joined cell and a rearranged joined cell)"], "bonding": "shortest distance across 1.87 Å (Ga–O, the film's atom first); contacts within 1.17 times their covalent radii and 0.7 Å of both atoms' shortest: Ga–O 2.2 per nm² at 1.87–1.89 Å, Sb–O 1.1 per nm² at 2.05 Å, Sb–Ti 1.1 per nm² at 3.14 Å, Sb–Ba 4.4 per nm² at 3.35–3.97 Å, Ga–Ba 1.1 per nm² at 3.85 Å", "structure": {"cell_A": [[8.003, 0.0, 0.0], [0.031, 11.329, 0.0], [0.0, 0.0, 56.0]], "symbols": "O Ba Ti O O O Ba Ti O O O Ba Ti O O O Ba Ti O O O Ba Ti O O O Ba Ti O O O Ba Ti O O O Ba Ti O O O Ba Ti O O O Ba Ti O O O Ba Ti O O O Ba Ti O O O Ba Ti O O O Ba Ti O O O Ba Ti O O O Ba Ti O O O Ba Ti O O O Ba Ti O O O Ba Ti O O O Ba Ti O O O Ba Ti O O O Ba Ti O O O Ba Ti O O O Ba Ti O O O Ba Ti O O O Ba Ti O O O Ba Ti O O O Ba Ti O O In Sb Ga Sb In Sb Ga Sb In Sb Ga Sb In Sb Ga Sb In Sb Ga Sb In Sb Ga Sb In Sb Ga Sb In Sb Ga Sb In Sb Ga Sb In Sb Ga Sb In Sb Ga Sb In Sb Ga Sb In Sb Ga Sb In Sb Ga Sb In Sb Ga Sb", "substrate_atoms": 140, "positions_from_the_learned_potential_A": [[1.98, 4.23, 7.54], [4.0, 5.64, 8.57], [2.0, 3.03, 8.79], [3.96, 2.67, 8.71], [1.97, 4.16, 10.2], [1.96, 1.24, 10.05], [4.01, 2.82, 11.57], [2.06, 0.08, 11.51], [3.94, 5.61, 11.52], [1.96, 1.34, 12.93], [1.97, 4.17, 12.97], [4.01, 5.66, 14.36], [2.05, 2.89, 14.36], [3.94, 2.77, 14.36], [1.97, 4.17, 15.76], [1.96, 1.34, 15.79], [4.01, 2.83, 17.19], [2.04, 0.05, 17.19], [3.95, 5.6, 17.19], [1.96, 1.34, 18.59], [1.97, 4.17, 18.62], [4.01, 5.66, 20.02], [2.05, 2.89, 20.02], [3.94, 2.77, 20.02], [1.97, 4.19, 21.41], [1.96, 1.35, 21.52], [4.0, 2.81, 22.86], [2.07, 0.08, 22.9], [3.95, 5.61, 22.87], [1.96, 1.21, 24.36], [1.99, 4.15, 24.16], [4.03, 5.58, 25.72], [2.06, 3.02, 25.73], [3.95, 2.77, 25.66], [2.0, 4.37, 26.82], [1.99, 9.9, 7.54], [4.01, 11.31, 8.57], [2.02, 8.7, 8.79], [3.98, 8.33, 8.71], [1.99, 9.82, 10.2], [1.97, 6.91, 10.05], [4.02, 8.49, 11.57], [2.07, 5.74, 11.51], [3.96, 11.28, 11.52], [1.98, 7.0, 12.93], [1.98, 9.83, 12.97], [4.03, 11.33, 14.36], [2.06, 8.55, 14.36], [3.96, 8.44, 14.36], [1.98, 9.83, 15.76], [1.98, 7.0, 15.79], [4.02, 8.49, 17.19], [2.05, 5.72, 17.19], [3.96, 11.27, 17.19], [1.98, 7.0, 18.59], [1.98, 9.83, 18.62], [4.03, 11.33, 20.02], [2.06, 8.55, 20.02], [3.96, 8.44, 20.02], [1.98, 9.82, 21.42], [1.98, 7.0, 21.5], [4.0, 8.47, 22.8], [2.08, 5.64, 22.83], [3.98, 11.27, 22.9], [1.96, 6.93, 24.34], [1.98, 9.82, 24.23], [4.01, 0.02, 25.92], [2.05, 8.55, 25.5], [3.87, 8.29, 25.65], [1.8, 9.6, 26.99], [5.98, 4.23, 7.54], [8.0, 5.64, 8.57], [6.01, 3.03, 8.79], [7.96, 2.67, 8.71], [5.97, 4.16, 10.2], [5.96, 1.24, 10.05], [8.01, 2.82, 11.57], [6.06, 0.08, 11.51], [7.94, 5.61, 11.52], [5.96, 1.34, 12.93], [5.97, 4.17, 12.97], [8.02, 5.66, 14.36], [6.05, 2.89, 14.36], [7.94, 2.77, 14.36], [5.97, 4.17, 15.76], [5.96, 1.34, 15.79], [8.01, 2.83, 17.19], [6.04, 0.05, 17.19], [7.95, 5.6, 17.19], [5.96, 1.34, 18.59], [5.97, 4.17, 18.62], [8.02, 5.66, 20.02], [6.05, 2.89, 20.02], [7.94, 2.77, 20.02], [5.97, 4.17, 21.47], [5.97, 1.33, 21.49], [0.03, 2.8, 22.84], [6.07, 11.32, 22.78], [7.92, 5.6, 22.86], [5.96, 1.33, 24.31], [5.96, 4.24, 24.4], [0.06, 5.61, 25.57], [6.09, 2.66, 25.55], [7.96, 2.81, 25.59], [6.08, 1.63, 27.13], [5.99, 9.9, 7.54], [8.01, 11.31, 8.57], [6.02, 8.7, 8.79], [7.98, 8.33, 8.71], [5.99, 9.82, 10.2], [5.97, 6.91, 10.05], [8.02, 8.49, 11.57], [6.07, 5.74, 11.51], [7.96, 11.28, 11.52], [5.98, 7.0, 12.93], [5.99, 9.83, 12.97], [8.03, 11.33, 14.36], [6.06, 8.55, 14.36], [7.96, 8.44, 14.36], [5.99, 9.83, 15.76], [5.98, 7.0, 15.79], [8.02, 8.49, 17.19], [6.06, 5.72, 17.19], [7.97, 11.27, 17.19], [5.98, 7.0, 18.59], [5.99, 9.83, 18.62], [8.03, 11.33, 20.02], [6.06, 8.55, 20.02], [7.96, 8.44, 20.02], [5.99, 9.85, 21.47], [5.98, 7.01, 21.5], [0.03, 8.45, 22.79], [6.05, 5.66, 22.84], [7.93, 11.25, 22.91], [5.92, 6.99, 24.34], [5.94, 9.89, 24.37], [8.0, 11.26, 25.83], [6.05, 8.52, 25.52], [7.89, 8.34, 25.6], [5.75, 9.35, 27.19], [6.1, 10.17, 47.72], [3.24, 5.33, 48.46], [4.36, 6.11, 46.16], [4.22, 8.85, 46.12], [5.74, 9.91, 43.94], [3.11, 5.22, 43.94], [4.39, 6.13, 41.75], [4.27, 8.87, 41.75], [5.74, 9.91, 39.57], [3.11, 5.22, 39.57], [4.39, 6.13, 37.38], [4.27, 8.87, 37.38], [5.74, 9.91, 35.2], [3.11, 5.22, 35.2], [4.39, 6.13, 33.06], [4.32, 8.86, 32.99], [6.01, 9.96, 30.98], [2.95, 5.18, 30.97], [4.66, 6.24, 29.37], [4.61, 8.88, 28.8], [0.75, 6.4, 47.72], [5.9, 1.55, 48.46], [7.01, 2.34, 46.16], [6.88, 5.07, 46.12], [0.4, 6.14, 43.94], [5.77, 1.45, 43.94], [7.05, 2.35, 41.75], [6.93, 5.1, 41.75], [0.4, 6.14, 39.57], [5.77, 1.45, 39.57], [7.05, 2.35, 37.38], [6.93, 5.1, 37.38], [0.4, 6.14, 35.2], [5.77, 1.45, 35.2], [7.05, 2.36, 33.02], [6.92, 5.1, 33.0], [0.26, 6.12, 30.73], [5.73, 1.43, 30.88], [6.97, 2.23, 28.69], [6.75, 4.99, 28.56], [3.41, 2.62, 47.72], [0.58, 9.11, 48.46], [1.7, 9.89, 46.16], [1.54, 1.29, 46.12], [3.05, 2.36, 43.94], [0.45, 9.0, 43.94], [1.73, 9.9, 41.75], [1.59, 1.32, 41.75], [3.05, 2.36, 39.57], [0.45, 9.0, 39.57], [1.73, 9.9, 37.38], [1.59, 1.32, 37.38], [3.05, 2.36, 35.2], [0.45, 9.0, 35.2], [1.78, 9.9, 33.03], [1.58, 1.31, 32.99], [3.02, 2.31, 30.77], [0.65, 8.96, 30.77], [2.04, 10.11, 28.77], [1.67, 1.48, 28.43]], "relaxed_positions_A": [[1.98, 4.23, 7.54], [4.0, 5.64, 8.57], [2.0, 3.03, 8.79], [3.96, 2.67, 8.71], [1.97, 4.16, 10.2], [1.96, 1.24, 10.05], [4.01, 2.82, 11.57], [2.06, 0.08, 11.51], [3.94, 5.61, 11.52], [1.96, 1.34, 12.93], [1.97, 4.17, 12.97], [4.01, 5.66, 14.36], [2.05, 2.89, 14.36], [3.94, 2.77, 14.36], [1.97, 4.17, 15.76], [1.96, 1.34, 15.79], [4.01, 2.83, 17.19], [2.04, 0.05, 17.19], [3.95, 5.6, 17.19], [1.96, 1.34, 18.59], [1.97, 4.17, 18.62], [4.01, 5.66, 20.02], [2.05, 2.89, 20.02], [3.94, 2.77, 20.02], [1.98, 4.2, 21.41], [1.97, 1.36, 21.51], [4.0, 2.81, 22.87], [2.06, 0.08, 22.89], [3.96, 5.62, 22.87], [1.97, 1.22, 24.35], [1.99, 4.16, 24.17], [4.02, 5.61, 25.73], [2.05, 3.04, 25.74], [3.97, 2.79, 25.68], [1.99, 4.37, 26.83], [1.99, 9.9, 7.54], [4.01, 11.31, 8.57], [2.02, 8.7, 8.79], [3.98, 8.33, 8.71], [1.99, 9.82, 10.2], [1.97, 6.91, 10.05], [4.02, 8.49, 11.57], [2.07, 5.74, 11.51], [3.96, 11.28, 11.52], [1.98, 7.0, 12.93], [1.98, 9.83, 12.97], [4.03, 11.33, 14.36], [2.06, 8.55, 14.36], [3.96, 8.44, 14.36], [1.98, 9.83, 15.76], [1.98, 7.0, 15.79], [4.02, 8.49, 17.19], [2.05, 5.72, 17.19], [3.96, 11.27, 17.19], [1.98, 7.0, 18.59], [1.98, 9.83, 18.62], [4.03, 11.33, 20.02], [2.06, 8.55, 20.02], [3.96, 8.44, 20.02], [1.99, 9.83, 21.41], [1.98, 7.01, 21.49], [4.01, 8.47, 22.81], [2.07, 5.65, 22.82], [3.98, 11.28, 22.89], [1.96, 6.95, 24.34], [1.98, 9.83, 24.22], [4.02, 0.02, 25.91], [2.04, 8.58, 25.49], [3.87, 8.34, 25.63], [1.81, 9.67, 26.97], [5.98, 4.23, 7.54], [8.0, 5.64, 8.57], [6.01, 3.03, 8.79], [7.96, 2.67, 8.71], [5.97, 4.16, 10.2], [5.96, 1.24, 10.05], [8.01, 2.82, 11.57], [6.06, 0.08, 11.51], [7.94, 5.61, 11.52], [5.96, 1.34, 12.93], [5.97, 4.17, 12.97], [8.02, 5.66, 14.36], [6.05, 2.89, 14.36], [7.94, 2.77, 14.36], [5.97, 4.17, 15.76], [5.96, 1.34, 15.79], [8.01, 2.83, 17.19], [6.04, 0.05, 17.19], [7.95, 5.6, 17.19], [5.96, 1.34, 18.59], [5.97, 4.17, 18.62], [8.02, 5.66, 20.02], [6.05, 2.89, 20.02], [7.94, 2.77, 20.02], [5.97, 4.2, 21.47], [5.97, 1.36, 21.48], [0.03, 2.81, 22.84], [6.07, 11.33, 22.77], [7.93, 5.62, 22.86], [5.96, 1.36, 24.31], [5.96, 4.25, 24.4], [0.04, 5.63, 25.56], [6.06, 2.68, 25.55], [7.97, 2.81, 25.6], [6.07, 1.61, 27.12], [5.99, 9.9, 7.54], [8.01, 11.31, 8.57], [6.02, 8.7, 8.79], [7.98, 8.33, 8.71], [5.99, 9.82, 10.2], [5.97, 6.91, 10.05], [8.02, 8.49, 11.57], [6.07, 5.74, 11.51], [7.96, 11.28, 11.52], [5.98, 7.0, 12.93], [5.99, 9.83, 12.97], [8.03, 11.33, 14.36], [6.06, 8.55, 14.36], [7.96, 8.44, 14.36], [5.99, 9.83, 15.76], [5.98, 7.0, 15.79], [8.02, 8.49, 17.19], [6.06, 5.72, 17.19], [7.97, 11.27, 17.19], [5.98, 7.0, 18.59], [5.99, 9.83, 18.62], [8.03, 11.33, 20.02], [6.06, 8.55, 20.02], [7.96, 8.44, 20.02], [5.99, 9.88, 21.46], [5.97, 7.03, 21.5], [0.02, 8.46, 22.78], [6.04, 5.65, 22.82], [7.94, 11.27, 22.9], [5.92, 7.01, 24.35], [5.95, 9.91, 24.36], [7.99, 11.28, 25.79], [6.06, 8.53, 25.51], [7.91, 8.37, 25.6], [5.77, 9.34, 27.19], [6.08, 10.12, 47.7], [3.22, 5.28, 48.44], [4.34, 6.06, 46.14], [4.21, 8.79, 46.1], [5.72, 9.86, 43.92], [3.09, 5.17, 43.91], [4.37, 6.07, 41.73], [4.26, 8.82, 41.73], [5.72, 9.86, 39.55], [3.09, 5.17, 39.54], [4.37, 6.07, 37.36], [4.26, 8.82, 37.36], [5.72, 9.86, 35.18], [3.09, 5.17, 35.18], [4.39, 6.11, 33.06], [4.31, 8.82, 32.96], [5.96, 9.9, 30.93], [2.93, 5.15, 30.99], [4.71, 6.22, 29.46], [4.54, 8.81, 28.74], [0.73, 6.34, 47.7], [5.88, 1.5, 48.44], [7.0, 2.28, 46.14], [6.87, 5.01, 46.1], [0.38, 6.08, 43.92], [5.75, 1.39, 43.91], [7.03, 2.3, 41.73], [6.91, 5.04, 41.73], [0.38, 6.08, 39.55], [5.75, 1.39, 39.54], [7.03, 2.3, 37.36], [6.91, 5.04, 37.36], [0.38, 6.08, 35.18], [5.75, 1.39, 35.18], [7.05, 2.33, 33.02], [6.92, 5.07, 32.95], [0.26, 6.11, 30.68], [5.71, 1.39, 30.88], [6.94, 2.2, 28.69], [6.72, 4.93, 28.55], [3.39, 2.57, 47.7], [0.57, 9.05, 48.44], [1.68, 9.83, 46.14], [1.52, 1.24, 46.1], [3.04, 2.31, 43.92], [0.43, 8.95, 43.91], [1.72, 9.85, 41.73], [1.57, 1.27, 41.73], [3.04, 2.31, 39.55], [0.43, 8.95, 39.54], [1.72, 9.85, 37.36], [1.57, 1.27, 37.36], [3.04, 2.31, 35.18], [0.43, 8.95, 35.18], [1.77, 9.86, 33.02], [1.57, 1.27, 32.95], [3.01, 2.31, 30.75], [0.62, 8.95, 30.75], [2.02, 10.15, 28.77], [1.61, 1.49, 28.44]], "largest_force_eV_per_A": 0.068}, "notes_on_the_results": {"warnings": ["The slab of BaTiO₃ carries a field, by which its levels are put 0.15 eV lower at the interface than in its middle. The values are less sure for that.", "BaTiO₃'s bare levels, and so the dipole, are those of its partly filled plane, and may be far from a real surface's. So may the line-up, where the crystals hardly bond.", "r²SCAN inverts InGaSb₂'s bands, at least with spin–orbit coupling, so its shifts are those of its p and s levels at Γ, which were told apart once beforehand. Its edges are less sure for that.", "The joined cell has next to no gap in r²SCAN, so the offsets depend on how the states there are filled.", "The joined cell has rearranged, moving an atom of O in BaTiO₃ by 2.6 Å, and another search could end elsewhere."]}, "run_times": ["structure search with the learned potential PET-MAD and D3 (200 atoms): 657 s on 16 vCPUs (AMD EPYC).", "r²SCAN+rVV10 potentials and edges of a bulk crystal in our DFT code, 2 runs (4 to 5 atoms): 4 to 8 s each on 16 vCPUs (AMD EPYC, Intel Xeon).", "HSE06 band edges of a bulk crystal in our DFT code, 2 runs (4 to 5 atoms): 6 s each on 16 vCPUs (AMD EPYC).", "r²SCAN+rVV10 relaxation of a slab in our DFT code, 5 runs (60 to 200 atoms): 75 to 1,310 s each on 16 vCPUs (AMD EPYC).", "r²SCAN+rVV10 single point of a slab in our DFT code, 5 runs (60 to 200 atoms): 40 to 598 s each on 16 vCPUs (AMD EPYC)."]}